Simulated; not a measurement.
{"material": "P2₁/m ZrSe₃(001) on Pbcn BiVO₄(010)", "family": "junctions of semiconductors and insulators", "design": {"substrate": "BiVO4 Pbcn", "film": "ZrSe3", "fit": 1}, "method": "One abrupt interface between two stoichiometric slabs in vacuum, at 0 K, with the film strained to the substrate. Indices are on the axes of each space group's standard setting. Each crystal was relaxed beforehand in r²SCAN+rVV10 in VASP. The learned potential PET-MAD ranked its faces and endings, and with D3 chose the arrangement, and but for magnetic metals and some other magnets set the film's thinning and inner displacements and each slab's far face, which DFT holds as they are. r²SCAN+rVV10 in our DFT code (PAW, 480 eV, dipole correction) relaxed up to 6 Å on each side of the interface, and the same atoms of each slab alone, for up to three pairs of endings. The values are those of the pair with the highest work of separation less the cost of its two cuts, which is the potential's less what the bare slabs gain in DFT. Band edges are those of the unstrained bulk crystals in HSE06, plus any spin–orbit shift, lined up by the atoms' potentials in each slab's middle, and followed to the interface along any field there. The spin–orbit shifts of BiVO₄ are HSE06's own, on that build. They're how far the whole zone's edges move, against the mean potential, when the coupling is turned on. The spin–orbit shifts of ZrSe₃ are from r²SCAN in VASP.", "check_against_measurements": {"summary": "The valence offsets were compared with published measurements on 103 pairs, whatever face was measured, and the conduction offsets on 40, many of them derived from measured gaps. They were 0.91 and 0.93 eV off (root mean square). Half of the valence offsets were within 0.38 eV, but 19 missed by over 1 eV, and the worst by 3.9 eV. Sorted afterwards, those with a face that is said to be made neutral by a partly filled plane, or with a warning of a field, did no better than predicting no change, and those with a gap of over 6 eV were about 1.2 eV off. The work and the dipole are unchecked. About a fifth of the library was added after this comparison: most of its magnets, ordered alloys and semimetals, every crystal of over 24 atoms, and those with Pr, Nd or a noble gas.", "properties": {"valence offset": {"bar": "missed, with a mean error in a change of 0.92 eV, against a bar of 0.35 and 1.76 for predicting no change", "least_change_taken_as_resolved": "0.95 eV"}, "conduction offset": {"bar": "missed, with a mean error in a change of 0.70 eV, against a bar of 0.35 and 1.42 for predicting no change", "least_change_taken_as_resolved": "0.95 eV"}}}, "warnings": ["Nothing tests how far the two crystals would react in time, or whether this interface could be grown. Other faces, endings or oxygen contents can give very different values."], "caution": "Some of these results are doubtful; see the notes after them.", "substrate": {"formula": "BiVO4", "space_group": "Pbcn", "lattice_lengths_A": [5.014, 11.925, 5.257], "face": "(010)", "cells_in_the_ending": 1, "outer_planes_before_relaxing": "O₂, BiV at 1.0 Å, O₂ at 1.9 Å, O₂ at 2.7 Å", "on_the_relaxed_bare_face": "each element's outermost atom lies at a depth of 0.0 Å for O, 0.9 Å for V and 1.0 Å for Bi", "hse06_gap_eV": 3.38, "r2scan_rvv10_gap_without_spin_orbit_coupling_eV": 2.7, "spin_orbit_coupling_included": true, "bare_ionisation_energy_eV": 8.1, "bare_electron_affinity_eV": 4.72}, "film": {"formula": "ZrSe3", "space_group": "P2_1/m", "lattice_lengths_A": [5.418, 3.761, 9.544], "face": "(001)", "cells_in_the_ending": 1, "outer_planes_before_relaxing": "Se₂, Zr at 1.7 Å, Se at 2.6 Å", "on_the_relaxed_bare_face": "each element's outermost atom lies at a depth of 0.0 Å for Se and 1.6 Å for Zr", "note": "The lattice lengths are the unstrained crystal's, and the bare levels the strained film's.", "hse06_gap_eV": 0.94, "r2scan_rvv10_gap_without_spin_orbit_coupling_eV": 0.56, "spin_orbit_coupling_included": true, "bare_ionisation_energy_eV": 5.7, "bare_electron_affinity_eV": 4.75}, "fit": "4 cells of ZrSe₃(001) on 3 of BiVO₄(010), with [100] along [001], in 79.1 Å² and 240 atoms; the film is strained by +0.0% and −3.0% in the plane and +0.9% along its normal", "values": {"valence_offset_eV": 2.19, "conduction_offset_eV": -0.25, "work_of_separation_J_per_m2": 0.3, "shortest_distance_across_A": 3.13, "interface_dipole_eV": -0.21, "alignment": "straddling (type I), with the lower conduction edge in ZrSe₃ and the higher valence edge in ZrSe₃"}, "standard_errors": {}, "definitions": {"valence_offset_eV": "The film's valence edge less the substrate's.", "conduction_offset_eV": "The film's conduction edge less the substrate's.", "work_of_separation_J_per_m2": "The energy to part the interface into two relaxed slabs, with the film still strained.", "shortest_distance_across_A": "The shortest distance between an atom of the substrate and one of the film.", "interface_dipole_eV": "How far joining raises the film's levels against the substrate's, from where a common vacuum level puts them."}, "search": ["the learned potential PET-MAD, with D3's dispersion, relaxed 32 placings, and has a work of separation of 0.32 J/m² for this one", "BiVO₄ ends, before relaxing and in one cell of its face, in O₂, BiV at 1.0 Å, O₂ at 1.9 Å, O₂ at 2.7 Å", "ZrSe₃ ends, before relaxing and in one cell of its face, in Se₂, Zr at 1.7 Å, Se at 2.6 Å"], "other_endings": [], "bonding": "shortest distance across 3.13 Å (Se–O, the film's atom first); contacts within 1.17 times their covalent radii and 0.7 Å of both atoms' shortest: none", "structure": {"cell_A": [[0.0, 5.257, 0.0], [-15.041, 0.0, 0.0], [0.0, 0.0, 64.0]], "symbols": "O O Bi V O O O O V Bi O O O O Bi V O O O O V Bi O O O O Bi V O O O O V Bi O O O O Bi V O O O O V Bi O O O O Bi V O O O O V Bi O O O O Bi V O O O O V Bi O O O O Bi V O O O O V Bi O O O O Bi V O O O O V Bi O O O O Bi V O O O O V Bi O O O O Bi V O O O O V Bi O O O O Bi V O O O O V Bi O O O O Bi V O O O O V Bi O O Se Se Zr Se Se Zr Se Se Se Se Zr Se Se Zr Se Se Se Se Zr Se Se Zr Se Se Se Se Zr Se Se Zr Se Se Se Se Zr Se Se Zr Se Se Se Se Zr Se Se Zr Se Se Se Se Zr Se Se Zr Se Se Se Se Zr Se Se Zr Se Se Se Se Zr Se Se Zr Se Se Se Se Zr Se Se Zr Se Se Se Se Zr Se Se Zr Se Se Se Se Zr Se Se Zr Se Se", "substrate_atoms": 144, "positions_from_the_learned_potential_A": [[-6.76, 0.2, 6.68], [-8.29, 2.43, 6.69], [-10.03, 3.94, 7.66], [-7.52, 1.31, 7.64], [-6.24, 2.21, 8.55], [-8.8, 0.42, 8.56], [-8.83, 3.08, 9.4], [-6.21, 4.8, 9.4], [-7.52, 3.94, 10.24], [-10.03, 1.32, 10.35], [-8.24, 5.05, 11.27], [-6.81, 2.84, 11.27], [-9.29, 2.41, 12.63], [-5.75, 0.21, 12.63], [-7.52, 3.94, 13.52], [-10.03, 1.31, 13.68], [-8.75, 0.44, 14.53], [-6.29, 2.19, 14.53], [-6.29, 4.82, 15.34], [-8.75, 3.07, 15.34], [-10.03, 3.94, 16.2], [-7.52, 1.31, 16.35], [-5.75, 2.84, 17.24], [-9.29, 5.04, 17.24], [-6.78, 0.21, 18.59], [-8.26, 2.41, 18.59], [-10.03, 3.94, 19.49], [-7.52, 1.31, 19.64], [-6.24, 2.19, 20.49], [-8.8, 0.44, 20.49], [-8.8, 3.07, 21.3], [-6.24, 4.82, 21.3], [-7.52, 3.94, 22.16], [-10.03, 1.31, 22.31], [-8.26, 5.04, 23.21], [-6.78, 2.84, 23.21], [-9.31, 2.42, 24.57], [-5.73, 0.21, 24.56], [-7.51, 3.95, 25.47], [-10.03, 1.32, 25.6], [-8.71, 0.46, 26.44], [-6.32, 2.19, 26.43], [-6.26, 4.87, 27.24], [-8.73, 3.06, 27.31], [-10.03, 3.95, 28.2], [-7.52, 1.33, 28.18], [-5.82, 2.89, 29.13], [-9.29, 5.1, 29.14], [-1.75, 0.2, 6.68], [-3.27, 2.43, 6.69], [-5.01, 3.94, 7.66], [-2.51, 1.31, 7.64], [-1.23, 2.21, 8.55], [-3.78, 0.42, 8.56], [-3.81, 3.08, 9.4], [-1.2, 4.8, 9.4], [-2.51, 3.94, 10.24], [-5.01, 1.32, 10.35], [-3.22, 5.05, 11.27], [-1.79, 2.84, 11.27], [-4.28, 2.41, 12.63], [-0.74, 0.21, 12.63], [-2.51, 3.94, 13.52], [-5.01, 1.31, 13.68], [-3.74, 0.44, 14.53], [-1.28, 2.19, 14.53], [-1.28, 4.82, 15.34], [-3.74, 3.07, 15.34], [-5.01, 3.94, 16.2], [-2.51, 1.31, 16.35], [-0.74, 2.84, 17.24], [-4.28, 5.04, 17.24], [-1.77, 0.21, 18.59], [-3.24, 2.41, 18.59], [-5.01, 3.94, 19.49], [-2.51, 1.31, 19.64], [-1.23, 2.19, 20.49], [-3.79, 0.44, 20.49], [-3.79, 3.07, 21.3], [-1.23, 4.82, 21.3], [-2.51, 3.94, 22.16], [-5.01, 1.31, 22.31], [-3.24, 5.04, 23.21], [-1.77, 2.84, 23.21], [-4.3, 2.41, 24.57], [-0.72, 0.19, 24.57], [-2.49, 3.94, 25.46], [-5.02, 1.31, 25.61], [-3.69, 0.46, 26.43], [-1.3, 2.18, 26.43], [-1.26, 4.85, 27.27], [-3.73, 3.05, 27.29], [-5.01, 3.97, 28.17], [-2.5, 1.31, 28.16], [-0.73, 2.86, 29.12], [-4.23, 5.07, 29.14], [-11.78, 0.2, 6.68], [-13.3, 2.43, 6.69], [-15.04, 3.94, 7.66], [-12.54, 1.31, 7.64], [-11.25, 2.21, 8.55], [-13.81, 0.42, 8.56], [-13.84, 3.08, 9.4], [-11.23, 4.8, 9.4], [-12.54, 3.94, 10.24], [-0.0, 1.32, 10.35], [-13.25, 5.05, 11.27], [-11.82, 2.84, 11.27], [-14.3, 2.41, 12.63], [-10.76, 0.21, 12.63], [-12.53, 3.94, 13.52], [0.0, 1.31, 13.68], [-13.76, 0.44, 14.53], [-11.31, 2.19, 14.53], [-11.31, 4.82, 15.34], [-13.76, 3.07, 15.34], [0.0, 3.94, 16.2], [-12.53, 1.31, 16.35], [-10.76, 2.84, 17.24], [-14.3, 5.04, 17.24], [-11.8, 0.21, 18.59], [-13.27, 2.41, 18.59], [0.0, 3.94, 19.49], [-12.53, 1.31, 19.64], [-11.26, 2.19, 20.49], [-13.81, 0.44, 20.49], [-13.81, 3.07, 21.3], [-11.26, 4.82, 21.3], [-12.53, 3.94, 22.16], [0.0, 1.31, 22.31], [-13.27, 5.04, 23.21], [-11.8, 2.84, 23.21], [-14.32, 2.4, 24.57], [-10.75, 0.22, 24.57], [-12.52, 3.95, 25.48], [-0.0, 1.3, 25.6], [-13.73, 0.46, 26.45], [-11.31, 2.19, 26.46], [-11.31, 4.83, 27.29], [-13.73, 3.07, 27.3], [-15.01, 3.98, 28.18], [-12.53, 1.31, 28.2], [-10.76, 2.85, 29.2], [-14.27, 5.1, 29.17], [-14.37, 1.58, 57.32], [-14.37, 3.93, 57.27], [-1.21, 2.74, 55.67], [-1.21, 0.12, 54.63], [-14.37, 2.74, 53.67], [-14.37, 0.12, 52.64], [-1.21, 4.17, 51.04], [-1.21, 1.27, 50.98], [-14.37, 2.78, 47.77], [-14.37, 5.14, 47.71], [-1.21, 3.94, 46.11], [-1.21, 1.32, 45.09], [-14.37, 3.94, 44.11], [-14.37, 1.31, 43.09], [-1.21, 0.11, 41.49], [-1.21, 2.47, 41.43], [-14.37, 3.98, 38.23], [-14.37, 1.09, 38.16], [-1.21, 5.14, 36.57], [-1.2, 2.51, 35.54], [-14.37, 5.14, 34.57], [-14.38, 2.5, 33.53], [-1.24, 1.39, 31.84], [-1.22, 3.74, 32.04], [-3.09, 1.58, 57.32], [-3.09, 3.93, 57.27], [-4.97, 2.74, 55.67], [-4.97, 0.12, 54.63], [-3.09, 2.74, 53.67], [-3.09, 0.12, 52.64], [-4.97, 4.17, 51.04], [-4.97, 1.27, 50.98], [-3.09, 2.78, 47.77], [-3.09, 5.14, 47.71], [-4.97, 3.94, 46.11], [-4.97, 1.32, 45.09], [-3.09, 3.94, 44.11], [-3.09, 1.31, 43.09], [-4.97, 0.11, 41.49], [-4.97, 2.47, 41.43], [-3.09, 3.98, 38.23], [-3.09, 1.09, 38.16], [-4.97, 5.14, 36.57], [-4.98, 2.51, 35.56], [-3.09, 5.14, 34.59], [-3.1, 2.52, 33.57], [-4.95, 1.42, 31.86], [-4.97, 3.76, 32.05], [-6.85, 1.58, 57.32], [-6.85, 3.93, 57.27], [-8.73, 2.74, 55.67], [-8.73, 0.12, 54.63], [-6.85, 2.74, 53.67], [-6.85, 0.12, 52.64], [-8.73, 4.17, 51.04], [-8.73, 1.27, 50.98], [-6.85, 2.78, 47.77], [-6.85, 5.14, 47.71], [-8.73, 3.94, 46.11], [-8.73, 1.32, 45.09], [-6.85, 3.94, 44.11], [-6.85, 1.31, 43.09], [-8.73, 0.11, 41.49], [-8.73, 2.47, 41.43], [-6.85, 3.98, 38.23], [-6.85, 1.09, 38.16], [-8.73, 5.14, 36.57], [-8.74, 2.51, 35.53], [-6.85, 5.15, 34.58], [-6.85, 2.53, 33.54], [-8.68, 1.47, 31.75], [-8.74, 3.8, 32.05], [-10.61, 1.58, 57.32], [-10.61, 3.93, 57.27], [-12.49, 2.74, 55.67], [-12.49, 0.12, 54.63], [-10.61, 2.74, 53.67], [-10.61, 0.12, 52.64], [-12.49, 4.17, 51.04], [-12.49, 1.27, 50.98], [-10.61, 2.78, 47.77], [-10.61, 5.14, 47.71], [-12.49, 3.94, 46.11], [-12.49, 1.32, 45.09], [-10.61, 3.94, 44.11], [-10.61, 1.31, 43.09], [-12.49, 0.11, 41.49], [-12.49, 2.47, 41.43], [-10.61, 3.98, 38.23], [-10.61, 1.09, 38.16], [-12.49, 5.14, 36.57], [-12.48, 2.51, 35.52], [-10.61, 5.14, 34.56], [-10.61, 2.52, 33.51], [-12.49, 1.4, 31.77], [-12.51, 3.74, 31.99]], "relaxed_positions_A": [[-6.76, 0.2, 6.68], [-8.29, 2.43, 6.69], [-10.03, 3.94, 7.66], [-7.52, 1.31, 7.64], [-6.24, 2.21, 8.55], [-8.8, 0.42, 8.56], [-8.83, 3.08, 9.4], [-6.21, 4.8, 9.4], [-7.52, 3.94, 10.24], [-10.03, 1.32, 10.35], [-8.24, 5.05, 11.27], [-6.81, 2.84, 11.27], [-9.29, 2.41, 12.63], [-5.75, 0.21, 12.63], [-7.52, 3.94, 13.52], [-10.03, 1.31, 13.68], [-8.75, 0.44, 14.53], [-6.29, 2.19, 14.53], [-6.29, 4.82, 15.34], [-8.75, 3.07, 15.34], [-10.03, 3.94, 16.2], [-7.52, 1.31, 16.35], [-5.75, 2.84, 17.24], [-9.29, 5.04, 17.24], [-6.78, 0.21, 18.59], [-8.26, 2.41, 18.59], [-10.03, 3.94, 19.49], [-7.52, 1.31, 19.64], [-6.24, 2.19, 20.49], [-8.8, 0.44, 20.49], [-8.8, 3.07, 21.3], [-6.24, 4.82, 21.3], [-7.52, 3.94, 22.16], [-10.03, 1.31, 22.31], [-8.26, 5.04, 23.21], [-6.78, 2.84, 23.21], [-9.31, 2.43, 24.57], [-5.72, 0.21, 24.56], [-7.51, 3.95, 25.47], [-10.02, 1.32, 25.6], [-8.71, 0.46, 26.44], [-6.33, 2.18, 26.43], [-6.26, 4.87, 27.24], [-8.72, 3.06, 27.29], [-10.04, 3.94, 28.18], [-7.52, 1.34, 28.17], [-5.83, 2.87, 29.11], [-9.31, 5.08, 29.13], [-1.75, 0.2, 6.68], [-3.27, 2.43, 6.69], [-5.01, 3.94, 7.66], [-2.51, 1.31, 7.64], [-1.23, 2.21, 8.55], [-3.78, 0.42, 8.56], [-3.81, 3.08, 9.4], [-1.2, 4.8, 9.4], [-2.51, 3.94, 10.24], [-5.01, 1.32, 10.35], [-3.22, 5.05, 11.27], [-1.79, 2.84, 11.27], [-4.28, 2.41, 12.63], [-0.74, 0.21, 12.63], [-2.51, 3.94, 13.52], [-5.01, 1.31, 13.68], [-3.74, 0.44, 14.53], [-1.28, 2.19, 14.53], [-1.28, 4.82, 15.34], [-3.74, 3.07, 15.34], [-5.01, 3.94, 16.2], [-2.51, 1.31, 16.35], [-0.74, 2.84, 17.24], [-4.28, 5.04, 17.24], [-1.77, 0.21, 18.59], [-3.24, 2.41, 18.59], [-5.01, 3.94, 19.49], [-2.51, 1.31, 19.64], [-1.23, 2.19, 20.49], [-3.79, 0.44, 20.49], [-3.79, 3.07, 21.3], [-1.23, 4.82, 21.3], [-2.51, 3.94, 22.16], [-5.01, 1.31, 22.31], [-3.24, 5.04, 23.21], [-1.77, 2.84, 23.21], [-4.3, 2.42, 24.57], [-0.71, 0.2, 24.56], [-2.5, 3.94, 25.47], [-5.01, 1.31, 25.6], [-3.69, 0.46, 26.43], [-1.31, 2.17, 26.43], [-1.27, 4.85, 27.26], [-3.74, 3.04, 27.27], [-5.01, 3.96, 28.15], [-2.49, 1.32, 28.17], [-0.74, 2.82, 29.09], [-4.24, 5.05, 29.12], [-11.78, 0.2, 6.68], [-13.3, 2.43, 6.69], [-15.04, 3.94, 7.66], [-12.54, 1.31, 7.64], [-11.25, 2.21, 8.55], [-13.81, 0.42, 8.56], [-13.84, 3.08, 9.4], [-11.23, 4.8, 9.4], [-12.54, 3.94, 10.24], [-0.0, 1.32, 10.35], [-13.25, 5.05, 11.27], [-11.82, 2.84, 11.27], [-14.3, 2.41, 12.63], [-10.76, 0.21, 12.63], [-12.53, 3.94, 13.52], [0.0, 1.31, 13.68], [-13.76, 0.44, 14.53], [-11.31, 2.19, 14.53], [-11.31, 4.82, 15.34], [-13.76, 3.07, 15.34], [0.0, 3.94, 16.2], [-12.53, 1.31, 16.35], [-10.76, 2.84, 17.24], [-14.3, 5.04, 17.24], [-11.8, 0.21, 18.59], [-13.27, 2.41, 18.59], [0.0, 3.94, 19.49], [-12.53, 1.31, 19.64], [-11.26, 2.19, 20.49], [-13.81, 0.44, 20.49], [-13.81, 3.07, 21.3], [-11.26, 4.82, 21.3], [-12.53, 3.94, 22.16], [0.0, 1.31, 22.31], [-13.27, 5.04, 23.21], [-11.8, 2.84, 23.21], [-14.33, 2.41, 24.57], [-10.74, 0.21, 24.56], [-12.53, 3.95, 25.49], [-0.0, 1.3, 25.6], [-13.73, 0.46, 26.45], [-11.32, 2.18, 26.45], [-11.31, 4.84, 27.27], [-13.73, 3.06, 27.28], [-15.02, 3.97, 28.17], [-12.52, 1.32, 28.2], [-10.78, 2.82, 29.15], [-14.29, 5.08, 29.16], [-14.37, 1.6, 57.35], [-14.37, 3.94, 57.3], [-1.21, 2.75, 55.69], [-1.21, 0.13, 54.66], [-14.37, 2.75, 53.7], [-14.37, 0.13, 52.66], [-1.21, 4.18, 51.07], [-1.21, 1.28, 51.0], [-14.37, 2.79, 47.8], [-14.37, 5.16, 47.74], [-1.21, 3.95, 46.14], [-1.21, 1.33, 45.12], [-14.37, 3.95, 44.14], [-14.37, 1.32, 43.12], [-1.21, 0.12, 41.52], [-1.21, 2.48, 41.46], [-14.37, 3.99, 38.25], [-14.37, 1.1, 38.19], [-1.21, 5.15, 36.6], [-1.2, 2.52, 35.57], [-14.37, 5.15, 34.59], [-14.38, 2.52, 33.56], [-1.23, 1.39, 31.87], [-1.22, 3.75, 32.04], [-3.09, 1.6, 57.35], [-3.09, 3.94, 57.3], [-4.97, 2.75, 55.69], [-4.97, 0.13, 54.66], [-3.09, 2.75, 53.7], [-3.09, 0.13, 52.66], [-4.97, 4.18, 51.07], [-4.97, 1.28, 51.0], [-3.09, 2.79, 47.8], [-3.09, 5.16, 47.74], [-4.97, 3.95, 46.14], [-4.97, 1.33, 45.12], [-3.09, 3.95, 44.14], [-3.09, 1.32, 43.12], [-4.97, 0.12, 41.52], [-4.97, 2.48, 41.46], [-3.09, 3.99, 38.25], [-3.09, 1.1, 38.19], [-4.97, 5.15, 36.6], [-4.97, 2.52, 35.59], [-3.09, 5.15, 34.61], [-3.1, 2.52, 33.59], [-4.96, 1.41, 31.87], [-4.97, 3.77, 32.07], [-6.85, 1.6, 57.35], [-6.85, 3.94, 57.3], [-8.73, 2.75, 55.69], [-8.73, 0.13, 54.66], [-6.85, 2.75, 53.7], [-6.85, 0.13, 52.66], [-8.73, 4.18, 51.07], [-8.73, 1.28, 51.0], [-6.85, 2.79, 47.8], [-6.85, 5.16, 47.74], [-8.73, 3.95, 46.14], [-8.73, 1.33, 45.12], [-6.85, 3.95, 44.14], [-6.85, 1.32, 43.12], [-8.73, 0.12, 41.52], [-8.73, 2.48, 41.46], [-6.85, 3.99, 38.25], [-6.85, 1.1, 38.19], [-8.73, 5.15, 36.6], [-8.74, 2.52, 35.57], [-6.85, 5.16, 34.61], [-6.84, 2.53, 33.58], [-8.7, 1.45, 31.8], [-8.71, 3.8, 32.07], [-10.61, 1.6, 57.35], [-10.61, 3.94, 57.3], [-12.49, 2.75, 55.69], [-12.49, 0.13, 54.66], [-10.61, 2.75, 53.7], [-10.61, 0.13, 52.66], [-12.49, 4.18, 51.07], [-12.49, 1.28, 51.0], [-10.61, 2.79, 47.8], [-10.61, 5.16, 47.74], [-12.49, 3.95, 46.14], [-12.49, 1.33, 45.12], [-10.61, 3.95, 44.14], [-10.61, 1.32, 43.12], [-12.49, 0.12, 41.52], [-12.49, 2.48, 41.46], [-10.61, 3.99, 38.25], [-10.61, 1.1, 38.19], [-12.49, 5.15, 36.6], [-12.48, 2.52, 35.55], [-10.61, 5.15, 34.59], [-10.6, 2.53, 33.55], [-12.49, 1.39, 31.82], [-12.49, 3.75, 32.01]], "largest_force_eV_per_A": 0.055}, "notes_on_the_results": {"warnings": ["The comparison with measurements had no search of the whole zone, and took every spin–orbit shift from r²SCAN, so it doesn't test how the edges of BiVO₄ are found here."]}, "run_times": ["structure search with the learned potential PET-MAD and D3 (240 atoms): 600 s on 16 vCPUs (AMD EPYC).", "r²SCAN+rVV10 potentials and edges of a bulk crystal in our DFT code, 2 runs (8 to 24 atoms): 9 to 10 s each on 16 vCPUs (AMD EPYC).", "HSE06 band edges of a bulk crystal in our DFT code (24 atoms): 12 s on 60 vCPUs (AMD EPYC).", "HSE06 band edges of a bulk crystal in our DFT code (8 atoms): 9 s on 16 vCPUs (AMD EPYC).", "r²SCAN+rVV10 relaxation of a slab in our DFT code, 3 runs (96 to 240 atoms): 115 to 1,432 s each on 16 vCPUs (AMD EPYC, Intel Xeon).", "r²SCAN+rVV10 single point of a slab in our DFT code, 3 runs (96 to 240 atoms): 46 to 1,836 s each on 16 vCPUs (AMD EPYC, Intel Xeon).", "HSE06 band edges of BiVO₄, at listed points and over the zone, in our DFT code (24 atoms): 27 s on 16 vCPUs (AMD EPYC).", "HSE06 band edges of BiVO₄ over the zone, without and with spin–orbit coupling, each started from r²SCAN, in our DFT code (24 atoms): 334 s on 16 vCPUs (Intel Xeon).", "HSE06 band edges of ZrSe₃, at listed points and over the zone, in our DFT code (8 atoms): 13 s on 16 vCPUs (AMD EPYC)."]}